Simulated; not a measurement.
{"formula": "CaBr2·H2O", "space_group": "Pnma", "property": "band gap", "method": {"name": "HSE06, without phonons or spin–orbit coupling, but for the values that name the coupling", "program": "dft", "known_error": "In our tests on crystals other than halides to which it gave 4 to 6 eV, HSE06 missed 14 measured band gaps by 0.4 eV on average, nearly always too narrow, and 28 edges of absorption by as much, either way."}, "notes": ["The change that spin–orbit coupling makes to the gap is from HSE06 made self-consistent with it."], "structure": {"cell": {"a": 11.358, "b": 3.963, "c": 9.062}, "sites": [["Ca", "4c", 0.184, 0.25, 0.1161], ["O", "4c", 0.1829, 0.25, 0.6148], ["H", "4c", 0.127, 0.25, 0.6965], ["H", "4c", 0.1338, 0.25, 0.5266], ["Br", "4c", 0.3912, 0.25, 0.8432], ["Br", "4c", 0.3962, 0.25, 0.3916]], "relaxed_in": "r²SCAN+rVV10", "starting_structure": "a guess, made by putting other elements into another crystal's structure, and relaxing or resizing it with learned potentials"}, "values": {"band_gap_eV": 5.58, "gap_type": "direct", "valence_top_at": "Γ", "conduction_bottom_at": "Γ", "least_direct_gap_eV": 5.58, "band_gap_with_spin_orbit_eV": 5.45, "least_direct_gap_with_spin_orbit_eV": 5.45}, "ground_state": {"method": "r²SCAN+rVV10", "program": "dft", "energy_above_hull_meV_per_atom": 0, "band_gap_eV": 5.0, "magnetic_order": "none"}, "run_times": {"this_property": ["HSE06 single point with band energies (24 atoms, 12 k-points, bands at 3 k-points): 14 s on 16 vCPUs (Intel Xeon).", "r²SCAN+SOC single point with band energies (24 atoms, 16 k-points, with a search for the band edges over many further k-points): 10 s on 16 vCPUs (AMD EPYC).", "HSE06+SOC single point (24 atoms, 12 k-points): 92 s on 16 vCPUs (Intel Xeon).", "r²SCAN single point (24 atoms, 24 k-points): 17 s on 4 vCPUs (Intel Xeon).", "r²SCAN single point (24 atoms, 96 k-points): 8 s on 16 vCPUs (Intel Xeon).", "r²SCAN single point with band energies (24 atoms, 24 k-points, bands at 66 k-points): 18 s on 16 vCPUs (Intel Xeon).", "r²SCAN single point with band energies (24 atoms, 24 k-points, bands at 4 k-points): 16 s on 4 vCPUs (Intel Xeon).", "Together these used 40 vCPU-minutes."]}}